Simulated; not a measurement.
{"reaction": "Rh(acac)(cod) + N2O → RhO(acac)(cod) + N2", "what": "Oxidation in the gas: N2O gives its O to the metal.", "abbreviations": {"acac": "acetylacetonate, C5H7O2", "cod": "1,5-cyclooctadiene, C8H12"}, "about": "One reaction of two uncharged molecules in the gas. The first is a precursor for atomic layer or chemical vapour deposition, a fragment of one or the product of its earlier exchanges, and the other a co-reactant, etchant, by-product or radical that it may meet. Such reactions run where doses overlap, and are only analogues of those on a surface. The reaction was listed by rule, so the same pair may react faster in another way, and its molecules may never have been made. Each is taken as a monomer, though some, such as BH3 and many of Al's, dimerise. Formulas show which atoms are joined, and no multiple bonds.", "method": {"program": "PySCF 2.15.1, in Gaussian basis sets with density fitting. Elements beyond Kr have scalar-relativistic core potentials, and lighter ones no relativity.", "search": "The learned potential OrbMol-v2 searched each molecule's shapes, conformers and spins. It sought the path from random guesses with the bonds half made, and by drawing the free molecules together, and followed each saddle down on both sides. Isomers of one complex are taken to interconvert freely.", "structures": "The lowest few forms of each molecule and the lowest path's saddles were relaxed in ωB97X-D3(BJ), in def2-TZVP with def2-SVP on C and H. So were that path's intermediates, and the reactants' complex and the deepest one where the potential binds them by over 34 kJ/mol, in one whole spin. That functional also gave the harmonic vibrations (by finite differences), the dipoles, the Mayer bond orders and the Hirshfeld charges, whose free atoms are spherical, spin-restricted Hartree–Fock ones.", "energies": "Single points on those structures in def2-TZVPD, with no counterpoise correction. ωB97M-V is the main method, and each molecule has the spin that is lowest in it. Open shells are unrestricted, and so is a singlet saddle, pair's complex or molecule with a partly filled d shell, where ωB97X-D3(BJ) finds that lower. Those states were tested for stability only in that functional, from which the others start. The d⁰ molecules of Cr, Ru and Os were tested too, unless a doubt says otherwise, but are taken as open shells only where all four functionals prefer that by 8 kJ/mol or more, since exact exchange favours it. Other singlet molecules are restricted and untested. r²SCAN has no exact exchange, and usually puts barriers too low. Spin–orbit coupling is left out, but for the levels of free O, OH and halogen atoms, which are from separate first-order PBE0 runs in our DFT code.", "thermal_terms": "Ideal gases at 1 bar, of rigid rotors with unscaled harmonic vibrations, each in one conformer. The entropy of modes under about 100 cm⁻¹ is damped by Grimme's formula. All the methods share these terms.", "rates": "Transition-state theory from the free reactants over each saddle, with Eckart's tunnelling. That is in series with their meeting, as hard spheres 5 Å across, and with the products' parting, by detailed balance with such a meeting (or for a single product, with its falling apart at kT/h). They're forward rates, in the limit of high pressure, with any complex in a steady state. An error of 10 kJ/mol changes one eightfold at 300 °C. The shared entropies' error can be tenfold too, and isn't in the spread."}, "known_errors": ["Against measurements on small molecules, ωB97M-V missed three of our five marks. Its reaction enthalpies are off by 7 kJ/mol on average (8%) in 27 cases with no transition metal, which passed, and by 20 (24%) in 14 with one, which missed. Its 16 rates of abstraction are off threefold on average, which passed. Its 12 other rates are off twentyfold, and their changes between like cases by 106%, which missed. The worst are its only two of transition metals: Ti(NMe2)4 with NH3 is ten million times too slow, for no known reason, and Fe(CO)4 with H2, which changes spin, 20,000 times too fast. Its 20 activation energies are off by 7 kJ/mol (42%), which missed. In that order CCSD(T), which lacks that Ti case, is off by 6%, 16%, elevenfold, eightfold and 21%. Four more cases have no calculated rate. Nearly all the rates are of silanes and germanes, and none is of Mo, W, Ru, Rh or Ir, nor of an exchange between centres, a silylation, an addition to an oxo or a transfer of O.", "In 47 random cases with a rate, most of them small, a separate search from other random starts gave one over ten times higher in 1 (2%), by 300,000 times, and over ten times lower in 2.", "DFT refines only the potential's lowest saddle for a stage, unless that fails. "], "molecules": {"Rh(acac)(cod)": {"spin": "singlet", "charges_e": ["Rh +0.34"], "dipole_D": 0.47, "symmetry_number": 2}, "N2O": {"spin": "singlet", "reacting_bonds": ["N–O 1.18 Å, order 1.74"], "charges_e": ["N +0.22"], "dipole_D": 0.16, "symmetry_number": 1}, "RhO(acac)(cod)": {"search": "This form is from a further search, which started from a like molecule's form. It's 34 kJ/mol under the first search's in ωB97M-V, from which the path was sought.", "spin": "triplet", "reacting_bonds": ["Rh–O 1.72 Å, order 1.65"], "charges_e": ["Rh +0.45"], "dipole_D": 3.36, "symmetry_number": 1}, "N2": {"spin": "singlet", "dipole_D": 0.0, "symmetry_number": 2}}, "reaction_enthalpy_at_298_K_kJ_mol": {"ωB97M-V": -10.1, "PW6B95-D3(BJ)": 7.2, "PBE0-D3(BJ)": 23.2, "r²SCAN-D4": 0.9, "range": "33.3 kJ/mol, 322% of their mean size", "signs": "differ"}, "of_which_zero_point_kJ_mol": -9.9, "reaction_entropy_at_298_K_J_mol_K": 33.2, "ωB97M-V_reaction_free_energy_at_1_bar_kJ_mol": {"100 °C": -22.0, "200 °C": -24.9, "300 °C": -27.8, "400 °C": -30.7}, "paths": [{"whole_spin": "singlet", "tries": 672, "path": "The lowest found. A lower one may exist.", "stages": [{"saddle_between": "the reactants' complex and the products' complex, by descents on the potential, whose saddle is like this one", "imaginary_mode_cm-1": "652i", "enthalpy_over_the_free_reactants_at_298_K_kJ_mol": {"ωB97M-V": 160.3, "PW6B95-D3(BJ)": 169.9, "PBE0-D3(BJ)": 175.6, "r²SCAN-D4": 134.7, "range": "40.9 kJ/mol, 26% of their mean size", "signs": "agree"}, "of_which_zero_point_kJ_mol": -6.5, "entropy_at_298_K_J_mol_K": -145.3, "parting": ["N–O 1.59 Å, order 0.64"], "forming": ["Rh–O 2.12 Å, order 0.66"], "charge_on_the_first_reactants_atoms_e": 0.39, "spin_on_them": -0.64, "structure_Å": "Rh 0.00 0.00 0.00; C 0.85 0.79 -4.12; H 0.66 0.23 -5.05; H 1.94 0.89 -3.98; H 0.44 1.80 -4.20; C 0.28 0.11 -2.90; O 0.34 0.80 -1.84; C -0.27 -1.18 -3.03; H -0.25 -1.63 -4.03; C -0.90 -1.92 -2.02; C -1.54 -3.24 -2.35; H -2.58 -3.25 -1.98; H -1.53 -3.46 -3.43; H -0.99 -4.03 -1.81; O -1.00 -1.58 -0.79; C 1.31 1.38 0.99; H 2.12 1.52 0.26; C 0.10 2.02 0.72; H 0.06 2.62 -0.19; C -1.02 2.24 1.71; H -0.81 3.13 2.33; H -1.93 2.48 1.13; C -1.30 1.01 2.59; H -0.67 1.03 3.49; H -2.34 1.05 2.95; C -1.08 -0.29 1.84; H -1.98 -0.82 1.50; C 0.10 -1.03 1.88; H 0.04 -2.08 1.59; C 1.36 -0.61 2.60; H 2.17 -1.25 2.22; H 1.26 -0.81 3.68; C 1.74 0.87 2.36; H 2.83 0.97 2.44; H 1.31 1.52 3.14; N 1.41 -3.32 -0.37; N 2.12 -2.47 -0.54; O 1.89 -0.91 -0.31"}], "lowest_complexes_found": [{"what": "the products' complex", "enthalpy_over_the_free_reactants_at_298_K_kJ_mol": {"ωB97M-V": 32.9, "PW6B95-D3(BJ)": 56.0, "PBE0-D3(BJ)": 69.5, "r²SCAN-D4": 43.5, "range": "36.6 kJ/mol, 73% of their mean size", "signs": "agree"}, "entropy_at_298_K_J_mol_K": -104.7, "parting": ["N–O 3.53 Å, order 0.00"], "forming": ["Rh–O 1.87 Å, order 1.00"], "charge_on_the_first_reactants_atoms_e": 0.33, "spin_on_them": 0.8}]}, {"whole_spin": "triplet", "tries": 720, "path": "The lowest found. A lower one may exist.", "stages": [{"saddle_between": "the reactants' complex and the products' complex, by descents on the potential, whose saddle is like this one", "imaginary_mode_cm-1": "581i", "enthalpy_over_the_free_reactants_at_298_K_kJ_mol": {"ωB97M-V": 165.3, "PW6B95-D3(BJ)": 180.1, "PBE0-D3(BJ)": 182.3, "r²SCAN-D4": 150.9, "range": "31.4 kJ/mol, 19% of their mean size", "signs": "agree"}, "of_which_zero_point_kJ_mol": -6.7, "entropy_at_298_K_J_mol_K": -133.3, "parting": ["N–O 1.53 Å, order 0.70"], "forming": ["Rh–O 2.15 Å, order 0.69"], "charge_on_the_first_reactants_atoms_e": 0.41, "spin_on_them": 0.79, "structure_Å": "Rh 0.00 0.00 0.00; C -1.17 -3.54 -2.14; H -1.02 -3.86 -3.17; H -2.25 -3.42 -1.95; H -0.79 -4.30 -1.45; C -0.49 -2.22 -1.84; O -0.50 -1.88 -0.62; C 0.08 -1.49 -2.90; H 0.00 -1.92 -3.90; C 0.82 -0.30 -2.79; C 1.45 0.30 -4.01; H 2.50 0.57 -3.80; H 1.41 -0.37 -4.88; H 0.92 1.24 -4.25; O 1.01 0.36 -1.71; C 1.25 1.43 1.00; H 2.16 1.43 0.39; C 0.14 2.08 0.48; H 0.25 2.56 -0.50; C -1.09 2.48 1.26; H -0.89 3.41 1.82; H -1.88 2.71 0.53; C -1.60 1.38 2.21; H -1.16 1.49 3.21; H -2.69 1.50 2.34; C -1.34 -0.03 1.70; H -2.21 -0.57 1.31; C -0.21 -0.78 1.99; H -0.29 -1.86 1.84; C 0.98 -0.33 2.82; H 1.81 -1.02 2.62; H 0.75 -0.43 3.89; C 1.43 1.10 2.48; H 2.49 1.22 2.75; H 0.88 1.84 3.08; N -2.46 1.79 -2.81; N -1.66 1.55 -2.04; O -1.86 0.53 -0.92"}]}], "rates": {"whole_spin": "triplet", "°C": [100, 200, 300, 400], "log10_rate_constant_cm3_per_molecule_and_s": {"ωB97M-V": [-36.5, -31.5, -28.2, -25.9], "PW6B95-D3(BJ)": [-38.6, -33.1, -29.5, -27.0], "PBE0-D3(BJ)": [-38.9, -33.4, -29.8, -27.2], "r²SCAN-D4": [-34.5, -29.9, -26.9, -24.7], "range": [4.4, 3.5, 2.9, 2.5]}, "ωB97M-V_log10_chance_per_collision": [-27.0, -22.1, -18.8, -16.5], "ωB97M-V_limited_at_300_°C_by": "a saddle", "ωB97M-V_tunnelling_factor_at_the_highest_saddle": [1.2, 1.1, 1.1, 1.1]}, "doubts": ["N2O's saddles are easily missed. In 49 such reactions of carbonyls, half as many tries again raised three rates (6%) by two to six powers of ten, so a far faster path may exist.", "Some of these results are doubtful; see the notes after them."], "notes_on_the_results": {"doubts": ["The singlet saddle mixes spins (⟨S²⟩ is 0.74 in ωB97M-V, for 0), so one determinant describes it poorly, and nothing was projected out.", "A complex mixes spins (⟨S²⟩ is 1.01 in ωB97M-V, for 0), so one determinant describes it poorly, and nothing was projected out.", "The rate is the triplet path's, which the reactants in their lowest spins can reach only by a change of spin. That crossing wasn't calculated, and can make it far slower."]}, "run_times": ["search over shapes, conformers and spins, with the learned potential OrbMol-v2, 2 runs (35 to 36 atoms): 163 to 310 s each on 16 vCPUs (AMD EPYC).", "ωB97X-D3(BJ) relaxations and vibrations, and single points in four functionals, in PySCF, 3 runs (35 to 36 atoms): 6,096 to 35,290 s each on 16 vCPUs (AMD EPYC).", "search over shapes, conformers and spins, with the learned potential OrbMol-v2, 2 runs (2 to 3 atoms): 12 to 19 s each on 4 vCPUs (AMD EPYC, Intel Xeon).", "ωB97X-D3(BJ) relaxations and vibrations, and single points in four functionals, in PySCF, 2 runs (2 to 3 atoms): 9 to 39 s each on 4 vCPUs (AMD EPYC).", "search for a reaction's path, with the learned potential OrbMol-v2, 6 runs (38 atoms): 4,570 to 8,592 s each on 16 vCPUs (AMD EPYC).", "ωB97X-D3(BJ) saddle search and vibrations, and single points in four functionals, in PySCF, 2 runs (38 atoms): 16,493 to 27,280 s each on 32 vCPUs (AMD EPYC).", "ωB97X-D3(BJ) relaxation of a complex, its vibrations, and single points in four functionals, in PySCF (38 atoms): 25,843 s on 32 vCPUs (AMD EPYC)."]}